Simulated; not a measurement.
{"series": "Wet etching by HF with HCl, with 3 further water molecules: SiF–NHSiH₃, with F or NHSiH₃ on the centre", "what_changes": "the number of NHSiH₃ groups on the centre", "about": "These values are gathered from the members' own records, and the series may have further members that aren't given here. A pair of members is compared in the methods that have both. The methods disagree on it if two put it in opposite orders, each by more than any stated margin, and it's otherwise too close to tell if one is within that margin. Signs are counted likewise. A percentage is null where the mean size is within the margin. Agreement between methods doesn't show that they're right.", "quantities": [{"quantity": "the free-energy barrier at 25 °C, in kJ/mol, as the largest rise from the separate reactants, their complex or an intermediate", "methods_and_checks": ["Each cluster is a free molecule, whose name gives the bond that breaks after a dash, or as atoms 1 and 2 of its SMILES, and one step's rate isn't a film's etch rate. The functionals' values are def2-TZVPD single points by PySCF 2.15.1, in SMD water unless another continuum is named, on B3LYP-D4's structures, which a learned potential proposed, and with B3LYP-D4's vibrations. Any CCSD(T) is Psi4 1.11's DLPNO, with MP2's correction to the basis limit and ωB97M-V's solvation. The separate reactants are the cluster alone, and the etchant with its waters, each at 1 mol/L but for water, which is pure. Every method's barrier is along the path whose top is the lowest found by ωB97M-V, though it may start from a minimum beside that path, and every method's highest free energy is on that same path, which needn't be the lowest by the other methods. These calculations missed their check against measurements. ωB97M-V's barriers are 13 kJ/mol (17%) off on average for molecules in water, and order 49 of 53 clearly different pairs rightly, but its differences are about as far off as the measured ones are large. Against films' etch rates it's 27 kJ/mol (30%) off for Si, Ge and their compounds, and 44 (54%) too low for metals' oxides. It orders only 24 of 35 clear pairs of films rightly, and wrongly makes nitride faster than silica in dilute HF, and Ge slower than Si in H₂O₂.", "The etchant's parts start together, and the cost of bringing them together from a dilute bath is left out."], "members": [{"member": "SiF₃–NHSiH₃", "note": "Associative. Its zero leaves out the coming together of Cl⁻, H₃O⁺ and HF from a dilute bath, whose free energy is +45 kJ/mol by ωB97M-V at 1 mol/L, from three waters round each.", "ωB97M-V": 61.7, "PBE0-D3(BJ)": 59.3, "r²SCAN-D4": 58.8, "LC-ωPBE-D3(BJ)": 65.8, "CCSD(T)": 61.4, "ωB97M-V in C-PCM": 66.7}, {"member": "Si(NHSiH₃)F₂–NHSiH₃", "note": "Associative. Its zero leaves out the coming together of Cl⁻, H₃O⁺ and HF from a dilute bath, whose free energy is +45 kJ/mol by ωB97M-V at 1 mol/L, from three waters round each.", "ωB97M-V": 57.1, "PBE0-D3(BJ)": 54.0, "r²SCAN-D4": 55.9, "LC-ωPBE-D3(BJ)": 61.1, "ωB97M-V in C-PCM": 60.2}, {"member": "Si(NHSiH₃)₂F–NHSiH₃", "note": "Associative. Its zero leaves out the coming together of Cl⁻, H₃O⁺ and HF from a dilute bath, whose free energy is +45 kJ/mol by ωB97M-V at 1 mol/L, from three waters round each.", "ωB97M-V": 46.4, "PBE0-D3(BJ)": 42.6, "r²SCAN-D4": 45.0, "LC-ωPBE-D3(BJ)": 49.6, "ωB97M-V in C-PCM": 42.7}], "agreement": {"margin": 4.0, "all methods": {"on_each_member's_sign": {"agree": 3, "disagree": 0}, "on_each_pair's_order": {"agree": 2, "disagree": 0, "too_close_to_tell": 1}}, "PBE0-D3(BJ) against ωB97M-V": {"on_each_member's_sign": {"agree": 3, "disagree": 0}, "on_each_pair's_order": {"agree": 3, "disagree": 0}, "mean_difference": -3.1, "mean_absolute_difference_as_percent_of_the_mean_size": 5.6, "mean_absolute_difference_in_changes_between_members_as_percent_of_their_mean_size": 9.2}, "r²SCAN-D4 against ωB97M-V": {"on_each_member's_sign": {"agree": 3, "disagree": 0}, "on_each_pair's_order": {"agree": 2, "disagree": 0, "too_close_to_tell": 1}, "mean_difference": -1.83, "mean_absolute_difference_as_percent_of_the_mean_size": 3.3, "mean_absolute_difference_in_changes_between_members_as_percent_of_their_mean_size": 11.1}, "LC-ωPBE-D3(BJ) against ωB97M-V": {"on_each_member's_sign": {"agree": 3, "disagree": 0}, "on_each_pair's_order": {"agree": 3, "disagree": 0}, "mean_difference": 3.77, "mean_absolute_difference_as_percent_of_the_mean_size": 6.8, "mean_absolute_difference_in_changes_between_members_as_percent_of_their_mean_size": 5.9}, "ωB97M-V in C-PCM against ωB97M-V": {"on_each_member's_sign": {"agree": 3, "disagree": 0}, "on_each_pair's_order": {"agree": 3, "disagree": 0}, "mean_difference": 1.47, "mean_absolute_difference_as_percent_of_the_mean_size": 7.1, "mean_absolute_difference_in_changes_between_members_as_percent_of_their_mean_size": 56.9}}}, {"quantity": "the path's highest free energy above the separate reactants at 25 °C, in kJ/mol", "methods_and_checks": ["Each cluster is a free molecule, whose name gives the bond that breaks after a dash, or as atoms 1 and 2 of its SMILES, and one step's rate isn't a film's etch rate. The functionals' values are def2-TZVPD single points by PySCF 2.15.1, in SMD water unless another continuum is named, on B3LYP-D4's structures, which a learned potential proposed, and with B3LYP-D4's vibrations. Any CCSD(T) is Psi4 1.11's DLPNO, with MP2's correction to the basis limit and ωB97M-V's solvation. The separate reactants are the cluster alone, and the etchant with its waters, each at 1 mol/L but for water, which is pure. Every method's barrier is along the path whose top is the lowest found by ωB97M-V, though it may start from a minimum beside that path, and every method's highest free energy is on that same path, which needn't be the lowest by the other methods. These calculations missed their check against measurements. ωB97M-V's barriers are 13 kJ/mol (17%) off on average for molecules in water, and order 49 of 53 clearly different pairs rightly, but its differences are about as far off as the measured ones are large. Against films' etch rates it's 27 kJ/mol (30%) off for Si, Ge and their compounds, and 44 (54%) too low for metals' oxides. It orders only 24 of 35 clear pairs of films rightly, and wrongly makes nitride faster than silica in dilute HF, and Ge slower than Si in H₂O₂.", "The etchant's parts start together, and the cost of bringing them together from a dilute bath is left out."], "members": [{"member": "SiF₃–NHSiH₃", "ωB97M-V": 33.0, "PBE0-D3(BJ)": 39.5, "r²SCAN-D4": 31.5, "LC-ωPBE-D3(BJ)": 38.0, "CCSD(T)": 36.2, "ωB97M-V in C-PCM": 40.6}, {"member": "Si(NHSiH₃)F₂–NHSiH₃", "ωB97M-V": 39.7, "PBE0-D3(BJ)": 44.7, "r²SCAN-D4": 39.4, "LC-ωPBE-D3(BJ)": 44.3, "ωB97M-V in C-PCM": 40.4}, {"member": "Si(NHSiH₃)₂F–NHSiH₃", "ωB97M-V": 25.3, "PBE0-D3(BJ)": 32.7, "r²SCAN-D4": 27.8, "LC-ωPBE-D3(BJ)": 29.8, "ωB97M-V in C-PCM": 28.7}], "agreement": {"margin": 4.0, "all methods": {"on_each_member's_sign": {"agree": 3, "disagree": 0}, "on_each_pair's_order": {"agree": 1, "disagree": 0, "too_close_to_tell": 2}}, "PBE0-D3(BJ) against ωB97M-V": {"on_each_member's_sign": {"agree": 3, "disagree": 0}, "on_each_pair's_order": {"agree": 3, "disagree": 0}, "mean_difference": 6.3, "mean_absolute_difference_as_percent_of_the_mean_size": 19.3, "mean_absolute_difference_in_changes_between_members_as_percent_of_their_mean_size": 16.7}, "r²SCAN-D4 against ωB97M-V": {"on_each_member's_sign": {"agree": 3, "disagree": 0}, "on_each_pair's_order": {"agree": 2, "disagree": 0, "too_close_to_tell": 1}, "mean_difference": 0.233, "mean_absolute_difference_as_percent_of_the_mean_size": 4.4, "mean_absolute_difference_in_changes_between_members_as_percent_of_their_mean_size": 27.8}, "LC-ωPBE-D3(BJ) against ωB97M-V": {"on_each_member's_sign": {"agree": 3, "disagree": 0}, "on_each_pair's_order": {"agree": 3, "disagree": 0}, "mean_difference": 4.7, "mean_absolute_difference_as_percent_of_the_mean_size": 14.4, "mean_absolute_difference_in_changes_between_members_as_percent_of_their_mean_size": 3.5}, "ωB97M-V in C-PCM against ωB97M-V": {"on_each_member's_sign": {"agree": 3, "disagree": 0}, "on_each_pair's_order": {"agree": 2, "disagree": 0, "too_close_to_tell": 1}, "mean_difference": 3.9, "mean_absolute_difference_as_percent_of_the_mean_size": 11.9, "mean_absolute_difference_in_changes_between_members_as_percent_of_their_mean_size": 47.9}}}]}